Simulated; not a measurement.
{"material": "P4/mmm PdHg(111) on Fm-3m CaO(100)", "family": "metals on semiconductors and insulators", "design": {"substrate": "CaO", "film": "PdHg", "fit": 1}, "method": "One abrupt interface between two stoichiometric slabs in vacuum, at 0 K, with the film strained to the substrate. Indices are on the axes of each space group's standard setting. Each crystal was relaxed beforehand in r²SCAN+rVV10 in VASP. The learned potential PET-MAD ranked its faces and endings, and with D3 chose the arrangement, and but for magnetic metals and some other magnets set the film's thinning and inner displacements and each slab's far face, which DFT holds as they are. r²SCAN+rVV10 in our DFT code (PAW, 480 eV, dipole correction) relaxed up to 6 Å on each side of the interface, and the same atoms of each slab alone, for up to three pairs of endings. The values are those of the pair with the highest work of separation less the cost of its two cuts, which is the potential's less what the bare slabs gain in DFT. Band edges are those of the unstrained bulk crystals in HSE06, plus any spin–orbit shift from r²SCAN in VASP, lined up by the atoms' potentials in each slab's middle, and followed to the interface along any field there.", "check_against_measurements": {"summary": "The barriers were compared with published measurements on 249 pairs, whatever face was measured and with a pair's two barriers related by its measured gap, and were 0.45 eV off for electrons and 0.53 for holes (root mean square), with the largest misses on wide gaps. Their differences between two substrates under one metal beat predicting none, though for electrons only narrowly without the gaps of over 5 eV, but those between two metals on one substrate didn't: they were 0.44 eV off against 0.38, though 70% of those measured at 0.2 eV or more had the right sign. The works were compared with those of 62 pairs, mostly from liquid drops on ceramics or glass and then raised by 28% (the median by which the solid metals' calculated surface energies exceed their liquids' measured surface tensions), and were 0.76 J/m² too high on average, most of all on nitrides, SiC and diamond, and their differences were worse than predicting none (1.04 against 0.54 J/m²). The dipole is unchecked. Where two metals' barriers were calculated to differ by 0.65 eV or more, the measured difference was typically a third of that, so a ranking of metals is the calculation's, and may not hold in real contacts. The 25 electron barriers that were calculated at 0.6 eV or less, with 1.5 eV or more for holes, were 0.5 eV too low on average. About a fifth of the library was added after this comparison: most of its magnets, ordered alloys and semimetals, every crystal of over 24 atoms, and those with Pr, Nd or a noble gas. Eleven electron barriers with those metals, seven of them Cr's, were then 0.77 eV off, or 0.43 without Cr on BN, which was 2.2 eV too low. Three more were stopped unfinished.", "properties": {"electron barrier": {"bar": "missed, with an error in a change of substrate of 0.63 eV, against a bar of 0.40 and 1.31 for predicting no change", "least_change_taken_as_resolved": "0.65 eV"}, "hole barrier": {"bar": "missed, with an error in a change of substrate of 0.80 eV, against a bar of 0.40 and 1.71 for predicting no change", "least_change_taken_as_resolved": "0.8 eV"}}, "failed": {"a barrier's change between two metals on one substrate": "an error of 0.44 eV, against a bar of 0.40 and 0.38 for predicting no change", "work of separation": "an error in a change of 1.04 J/m², against a bar of 0.45 and 0.54 for predicting no change"}}, "known_limit": "Against measurements of liquid metals on crystals with a gap, this method's works of separation did worse than predicting no change. They are those of ideal, clean faces, and can be many times the measured ones, above all on diamond, SiC and nitrides. Our DFT code often warns that a k-mesh, which is shifted off Γ, lacks the crystal's symmetry. For 107 bulk crystals with that warning, the HSE06 gaps were within 0.1 eV of VASP's. Its effect on the slabs is untested.", "warnings": ["Nothing tests how far the two crystals would react in time, or whether this interface could be grown. Other faces, endings or oxygen contents can give very different values."], "substrate": {"formula": "CaO", "space_group": "Fm-3m", "lattice_lengths_A": [4.793, 4.793, 4.793], "face": "(100)", "cells_in_the_ending": 1, "outer_planes_before_relaxing": "CaO, CaO at 2.4 Å", "on_the_relaxed_bare_face": "each element's outermost atom lies at a depth of 0.0 Å for Ca and 0.0 Å for O", "hse06_gap_eV": 5.31, "r2scan_rvv10_gap_without_spin_orbit_coupling_eV": 4.16, "spin_orbit_coupling_included": false, "bare_ionisation_energy_eV": 5.2, "bare_electron_affinity_eV": -0.12}, "film": {"formula": "PdHg", "space_group": "P4/mmm", "lattice_lengths_A": [3.03, 3.03, 3.791], "face": "(111)", "cells_in_the_ending": 1, "outer_planes_before_relaxing": "Pd, Hg at 0.9 Å, Pd at 1.9 Å, Hg at 2.8 Å", "on_the_relaxed_bare_face": "each element's outermost atom lies at a depth of 0.0 Å for Pd and 0.4 Å for Hg", "note": "The lattice lengths are the unstrained crystal's, and the bare levels the strained film's.", "bare_work_function_eV": 4.57}, "fit": "5 cells of PdHg(111) on 8 of CaO(100), with [01-1] along [001], in 91.9 Å² and 198 atoms; the film is strained by +0.1% and −1.6% in the plane and +1.0% along its normal", "values": {"electron_barrier_eV": 2.93, "hole_barrier_eV": 2.39, "work_of_separation_J_per_m2": 0.98, "shortest_distance_across_A": 2.3, "interface_dipole_eV": 1.76}, "standard_errors": {}, "definitions": {"electron_barrier_eV": "The substrate's conduction edge less the Fermi level.", "hole_barrier_eV": "The Fermi level less the substrate's valence edge.", "work_of_separation_J_per_m2": "The energy to part the interface into two relaxed slabs, with the film still strained.", "shortest_distance_across_A": "The shortest distance between an atom of the substrate and one of the film.", "interface_dipole_eV": "How far joining raises the film's levels against the substrate's, from where a common vacuum level puts them."}, "search": ["the learned potential PET-MAD, with D3's dispersion, relaxed 32 placings of 2 pairs of endings, and has a work of separation of 0.95 J/m² for this one", "CaO ends, before relaxing and in one cell of its face, in CaO, CaO at 2.4 Å", "PdHg ends, before relaxing and in one cell of its face, in Pd, Hg at 0.9 Å, Pd at 1.9 Å, Hg at 2.8 Å", "PdHg's (111) is (201) on the fcc-like axes that are often used for it"], "other_endings": ["in the same DFT with PdHg ending in Hg, Pd at 0.9 Å, Hg at 1.9 Å, Pd at 2.8 Å, which ranks 0.39 J/m² behind: electron barrier 2.90 eV, hole barrier 2.42 eV, dipole +1.54 eV and work of separation 0.59 J/m², with a bare work function of 4.32 eV for PdHg and Hg–O nearest across (its joined cell's furthest atom, of Hg, moved 0.65 Å)"], "bonding": "shortest distance across 2.30 Å (Pd–O, the film's atom first); contacts within 1.17 times their covalent radii and 0.7 Å of both atoms' shortest: Pd–O 4.4 per nm² at 2.30–2.36 Å, Pd–Ca 6.5 per nm² at 2.79–3.05 Å, Hg–Ca 6.5 per nm² at 3.14–3.40 Å", "structure": {"cell_A": [[3.389, 3.389, 0.0], [-13.557, 13.557, 0.0], [0.0, 0.0, 44.8]], "symbols": "Ca O Ca O Ca O Ca O Ca O Ca O Ca O Ca O Ca O Ca O Ca O Ca O Ca O Ca O Ca O Ca O Ca O Ca O Ca O Ca O Ca O Ca O Ca O Ca O Ca O Ca O Ca O Ca O Ca O Ca O Ca O Ca O Ca O Ca O Ca O Ca O Ca O Ca O Ca O Ca O Ca O Ca O Ca O Ca O Ca O Ca O Ca O Ca O Ca O Ca O Ca O Ca O Ca O Ca O Ca O Ca O Ca O Ca O Ca O Ca O Ca O Ca O Ca O Ca O Hg Pd Hg Pd Hg Pd Hg Pd Hg Pd Hg Pd Hg Pd Hg Pd Hg Pd Hg Pd Hg Pd Hg Pd Hg Pd Hg Pd Hg Pd Hg Pd Hg Pd Hg Pd Hg Pd Hg Pd Hg Pd Hg Pd Hg Pd Hg Pd Hg Pd Hg Pd Hg Pd Hg Pd Hg Pd Hg Pd Hg Pd Hg Pd Hg Pd Hg Pd Hg Pd", "substrate_atoms": 128, "positions_from_the_learned_potential_A": [[-8.47, 11.86, 6.85], [-6.78, 13.55, 6.88], [-6.78, 13.56, 9.22], [-8.47, 11.86, 9.23], [-8.47, 11.86, 11.61], [-10.17, 10.17, 11.61], [-10.17, 10.17, 14.01], [-8.47, 11.86, 14.01], [-8.47, 11.86, 16.4], [-10.17, 10.17, 16.4], [-10.17, 10.17, 18.8], [-8.47, 11.86, 18.8], [-8.5, 11.87, 21.25], [-6.78, 13.53, 21.24], [-6.86, 13.58, 23.73], [-8.56, 11.89, 23.64], [-8.47, 15.25, 6.85], [-10.17, 13.55, 6.88], [-10.17, 13.56, 9.22], [-8.47, 15.25, 9.23], [-11.86, 11.86, 11.61], [-10.17, 13.56, 11.61], [-10.17, 13.56, 14.01], [-11.86, 11.86, 14.01], [-11.86, 11.86, 16.4], [-10.17, 13.56, 16.4], [-10.17, 13.56, 18.8], [-11.86, 11.86, 18.8], [-8.48, 15.22, 21.18], [-10.18, 13.53, 21.16], [-10.3, 13.61, 23.58], [-8.53, 15.24, 23.45], [-5.08, 8.47, 6.85], [-3.39, 10.16, 6.88], [-3.39, 10.17, 9.22], [-5.08, 8.47, 9.23], [-5.08, 8.47, 11.61], [-6.78, 6.78, 11.61], [-6.78, 6.78, 14.01], [-5.08, 8.47, 14.01], [-5.08, 8.47, 16.4], [-6.78, 6.78, 16.4], [-6.78, 6.78, 18.8], [-5.08, 8.47, 18.8], [-5.06, 8.48, 21.19], [-6.76, 6.8, 21.18], [-6.74, 6.81, 23.57], [-5.05, 8.51, 23.44], [-5.08, 11.86, 6.85], [-6.78, 10.16, 6.88], [-6.78, 10.17, 9.22], [-5.08, 11.86, 9.23], [-8.47, 8.47, 11.61], [-6.78, 10.17, 11.61], [-6.78, 10.17, 14.01], [-8.47, 8.47, 14.01], [-8.47, 8.47, 16.4], [-6.78, 10.17, 16.4], [-6.78, 10.17, 18.8], [-8.47, 8.47, 18.8], [-5.11, 11.87, 21.22], [-6.81, 10.17, 21.22], [-6.79, 10.11, 23.61], [-5.12, 11.82, 23.6], [-1.69, 5.08, 6.85], [-0.0, 6.78, 6.88], [0.0, 6.78, 9.22], [-1.7, 5.08, 9.23], [-1.69, 5.08, 11.61], [-3.39, 3.39, 11.61], [-3.39, 3.39, 14.01], [-1.69, 5.08, 14.01], [-1.69, 5.08, 16.4], [-3.39, 3.39, 16.4], [-3.39, 3.39, 18.8], [-1.69, 5.08, 18.8], [-1.67, 5.1, 21.21], [-3.38, 3.43, 21.2], [-3.27, 3.37, 23.6], [-1.58, 5.1, 23.6], [-1.69, 8.47, 6.85], [-3.39, 6.78, 6.88], [-3.39, 6.78, 9.22], [-1.7, 8.47, 9.23], [-5.08, 5.08, 11.61], [-3.39, 6.78, 11.61], [-3.39, 6.78, 14.01], [-5.08, 5.08, 14.01], [-5.08, 5.08, 16.4], [-3.39, 6.78, 16.4], [-3.39, 6.78, 18.8], [-5.08, 5.08, 18.8], [-5.04, 5.11, 21.23], [-3.34, 6.79, 21.22], [-3.29, 6.85, 23.67], [-5.0, 5.18, 23.61], [-11.86, 15.25, 6.85], [-10.17, 16.94, 6.88], [-10.17, 16.94, 9.22], [1.69, 1.69, 9.23], [1.69, 1.69, 11.61], [-10.17, 16.95, 11.61], [-10.17, 16.95, 14.01], [1.69, 1.69, 14.01], [1.69, 1.69, 16.4], [-10.17, 16.95, 16.4], [-10.17, 16.95, 18.8], [1.69, 1.69, 18.8], [-11.88, 15.23, 21.14], [-10.18, 16.92, 21.12], [3.32, 3.35, 23.48], [1.63, 1.66, 23.41], [1.7, 5.08, 6.85], [-0.0, 3.39, 6.88], [0.0, 3.39, 9.22], [1.69, 5.08, 9.23], [1.69, 5.08, 11.61], [0.0, 3.39, 11.61], [0.0, 3.39, 14.01], [1.69, 5.08, 14.01], [-1.69, 1.69, 16.4], [0.0, 3.39, 16.4], [0.0, 3.39, 18.8], [1.69, 5.08, 18.8], [1.69, 5.08, 21.15], [-0.01, 3.4, 21.14], [0.04, 3.31, 23.53], [1.7, 5.07, 23.39], [-8.35, 8.64, 37.95], [-5.86, 9.35, 36.84], [-7.39, 11.53, 36.07], [-8.25, 8.96, 35.04], [-5.71, 9.81, 34.1], [-7.24, 11.99, 33.18], [-8.09, 9.43, 32.26], [-5.55, 10.29, 31.31], [-6.45, 7.69, 30.4], [-7.96, 9.89, 29.48], [-5.46, 10.67, 28.5], [-6.38, 7.97, 27.6], [-7.64, 10.29, 26.64], [-4.97, 5.89, 25.86], [-9.03, 13.39, 37.95], [-9.92, 10.71, 36.84], [-11.46, 12.89, 36.07], [-8.93, 13.7, 35.04], [-9.77, 11.17, 34.1], [-11.31, 13.35, 33.18], [-8.77, 14.18, 32.26], [-9.61, 11.65, 31.31], [-7.08, 12.46, 30.36], [-8.53, 14.67, 29.45], [-9.42, 12.13, 28.5], [-6.85, 13.03, 27.55], [-11.74, 11.77, 26.3], [-5.19, 11.32, 25.82], [0.46, 1.19, 37.95], [-10.6, 15.45, 36.84], [1.42, 4.07, 36.07], [0.56, 1.5, 35.04], [-10.45, 15.91, 34.1], [1.57, 4.53, 33.18], [0.72, 1.97, 32.26], [-10.29, 16.39, 31.31], [-11.1, 13.86, 30.35], [0.93, 2.5, 29.43], [-13.43, 13.45, 28.6], [-10.75, 14.37, 27.48], [1.21, 3.2, 26.51], [-9.04, 12.42, 25.84], [-0.22, 5.93, 37.95], [-1.11, 3.25, 36.84], [-2.65, 5.43, 36.07], [-0.11, 6.25, 35.04], [-0.96, 3.71, 34.1], [-2.49, 5.89, 33.18], [0.04, 6.72, 32.26], [-0.8, 4.19, 31.31], [-1.64, 1.65, 30.36], [-3.17, 3.86, 29.49], [-0.64, 4.72, 28.51], [-1.37, 2.23, 27.61], [-3.32, 3.92, 26.66], [0.45, 0.68, 26.12], [-4.28, 7.29, 37.95], [-1.79, 7.99, 36.84], [-6.71, 6.79, 36.07], [-4.18, 7.6, 35.04], [-5.03, 5.06, 34.1], [-6.56, 7.25, 33.18], [-4.03, 8.07, 32.26], [-4.87, 5.55, 31.31], [-2.35, 6.4, 30.35], [-4.0, 8.48, 29.43], [-4.91, 5.84, 28.54], [-2.51, 6.71, 27.49], [-4.17, 8.69, 26.31], [-0.98, 4.91, 25.83]], "relaxed_positions_A": [[-8.47, 11.86, 6.85], [-6.78, 13.55, 6.88], [-6.78, 13.56, 9.22], [-8.47, 11.86, 9.23], [-8.47, 11.86, 11.61], [-10.17, 10.17, 11.61], [-10.17, 10.17, 14.01], [-8.47, 11.86, 14.01], [-8.47, 11.86, 16.4], [-10.17, 10.17, 16.4], [-10.17, 10.17, 18.8], [-8.47, 11.86, 18.8], [-8.5, 11.87, 21.24], [-6.78, 13.54, 21.24], [-6.85, 13.58, 23.71], [-8.56, 11.9, 23.63], [-8.47, 15.25, 6.85], [-10.17, 13.55, 6.88], [-10.17, 13.56, 9.22], [-8.47, 15.25, 9.23], [-11.86, 11.86, 11.61], [-10.17, 13.56, 11.61], [-10.17, 13.56, 14.01], [-11.86, 11.86, 14.01], [-11.86, 11.86, 16.4], [-10.17, 13.56, 16.4], [-10.17, 13.56, 18.8], [-11.86, 11.86, 18.8], [-8.48, 15.23, 21.18], [-10.18, 13.54, 21.18], [-10.29, 13.61, 23.57], [-8.54, 15.24, 23.46], [-5.08, 8.47, 6.85], [-3.39, 10.16, 6.88], [-3.39, 10.17, 9.22], [-5.08, 8.47, 9.23], [-5.08, 8.47, 11.61], [-6.78, 6.78, 11.61], [-6.78, 6.78, 14.01], [-5.08, 8.47, 14.01], [-5.08, 8.47, 16.4], [-6.78, 6.78, 16.4], [-6.78, 6.78, 18.8], [-5.08, 8.47, 18.8], [-5.06, 8.49, 21.19], [-6.76, 6.8, 21.19], [-6.74, 6.83, 23.56], [-5.04, 8.51, 23.45], [-5.08, 11.86, 6.85], [-6.78, 10.16, 6.88], [-6.78, 10.17, 9.22], [-5.08, 11.86, 9.23], [-8.47, 8.47, 11.61], [-6.78, 10.17, 11.61], [-6.78, 10.17, 14.01], [-8.47, 8.47, 14.01], [-8.47, 8.47, 16.4], [-6.78, 10.17, 16.4], [-6.78, 10.17, 18.8], [-8.47, 8.47, 18.8], [-5.11, 11.87, 21.21], [-6.8, 10.18, 21.23], [-6.78, 10.13, 23.59], [-5.11, 11.84, 23.6], [-1.69, 5.08, 6.85], [-0.0, 6.78, 6.88], [0.0, 6.78, 9.22], [-1.7, 5.08, 9.23], [-1.69, 5.08, 11.61], [-3.39, 3.39, 11.61], [-3.39, 3.39, 14.01], [-1.69, 5.08, 14.01], [-1.69, 5.08, 16.4], [-3.39, 3.39, 16.4], [-3.39, 3.39, 18.8], [-1.69, 5.08, 18.8], [-1.67, 5.1, 21.2], [-3.39, 3.43, 21.21], [-3.28, 3.38, 23.59], [-1.6, 5.11, 23.6], [-1.69, 8.47, 6.85], [-3.39, 6.78, 6.88], [-3.39, 6.78, 9.22], [-1.7, 8.47, 9.23], [-5.08, 5.08, 11.61], [-3.39, 6.78, 11.61], [-3.39, 6.78, 14.01], [-5.08, 5.08, 14.01], [-5.08, 5.08, 16.4], [-3.39, 6.78, 16.4], [-3.39, 6.78, 18.8], [-5.08, 5.08, 18.8], [-5.05, 5.12, 21.22], [-3.34, 6.8, 21.23], [-3.29, 6.85, 23.65], [-5.01, 5.18, 23.61], [-11.86, 15.25, 6.85], [-10.17, 16.94, 6.88], [-10.17, 16.94, 9.22], [1.69, 1.69, 9.23], [1.69, 1.69, 11.61], [-10.17, 16.95, 11.61], [-10.17, 16.95, 14.01], [1.69, 1.69, 14.01], [1.69, 1.69, 16.4], [-10.17, 16.95, 16.4], [-10.17, 16.95, 18.8], [1.69, 1.69, 18.8], [-11.88, 15.23, 21.14], [-10.19, 16.92, 21.14], [3.31, 3.36, 23.49], [1.62, 1.66, 23.45], [1.7, 5.08, 6.85], [-0.0, 3.39, 6.88], [0.0, 3.39, 9.22], [1.69, 5.08, 9.23], [1.69, 5.08, 11.61], [0.0, 3.39, 11.61], [0.0, 3.39, 14.01], [1.69, 5.08, 14.01], [-1.69, 1.69, 16.4], [0.0, 3.39, 16.4], [0.0, 3.39, 18.8], [1.69, 5.08, 18.8], [1.69, 5.08, 21.15], [-0.01, 3.4, 21.15], [0.03, 3.32, 23.52], [1.69, 5.08, 23.39], [-8.35, 8.58, 37.93], [-5.86, 9.29, 36.82], [-7.39, 11.47, 36.05], [-8.25, 8.89, 35.03], [-5.71, 9.75, 34.08], [-7.24, 11.93, 33.16], [-8.09, 9.37, 32.24], [-5.55, 10.23, 31.3], [-6.45, 7.63, 30.38], [-7.96, 9.82, 29.47], [-5.46, 10.62, 28.49], [-6.38, 7.96, 27.6], [-7.65, 10.28, 26.64], [-4.97, 5.9, 25.86], [-9.03, 13.33, 37.93], [-9.92, 10.64, 36.82], [-11.46, 12.82, 36.05], [-8.93, 13.64, 35.03], [-9.77, 11.1, 34.08], [-11.31, 13.28, 33.16], [-8.77, 14.11, 32.24], [-9.61, 11.59, 31.3], [-7.09, 12.4, 30.34], [-8.54, 14.62, 29.45], [-9.42, 12.09, 28.5], [-6.85, 13.01, 27.56], [-11.75, 11.79, 26.29], [-5.22, 11.3, 25.84], [0.46, 1.12, 37.93], [-10.6, 15.39, 36.82], [1.42, 4.01, 36.05], [0.56, 1.44, 35.03], [-10.45, 15.85, 34.08], [1.57, 4.47, 33.16], [0.72, 1.91, 32.24], [-10.29, 16.33, 31.3], [-11.11, 13.79, 30.33], [0.92, 2.44, 29.43], [-13.45, 13.41, 28.56], [-10.73, 14.33, 27.52], [1.25, 3.26, 26.48], [-9.04, 12.43, 25.85], [-0.22, 5.87, 37.93], [-1.11, 3.19, 36.82], [-2.65, 5.37, 36.05], [-0.11, 6.18, 35.03], [-0.96, 3.65, 34.08], [-2.49, 5.83, 33.16], [0.04, 6.66, 32.24], [-0.8, 4.13, 31.3], [-1.64, 1.58, 30.34], [-3.15, 3.8, 29.5], [-0.63, 4.72, 28.49], [-1.32, 2.25, 27.6], [-3.3, 3.94, 26.68], [0.51, 0.72, 26.11], [-4.28, 7.22, 37.93], [-1.79, 7.93, 36.82], [-6.71, 6.72, 36.05], [-4.18, 7.54, 35.03], [-5.03, 5.0, 34.08], [-6.56, 7.18, 33.16], [-4.03, 8.01, 32.24], [-4.87, 5.49, 31.3], [-2.35, 6.35, 30.32], [-3.99, 8.42, 29.43], [-4.9, 5.8, 28.53], [-2.53, 6.72, 27.45], [-4.18, 8.71, 26.3], [-0.97, 4.94, 25.82]], "largest_force_eV_per_A": 0.057}, "run_times": ["structure search with the learned potential PET-MAD and D3 (198 atoms): 224 s on 16 vCPUs (AMD EPYC).", "r²SCAN+rVV10 potentials and edges of a bulk crystal in our DFT code (2 atoms): 4 s on 16 vCPUs (AMD EPYC).", "HSE06 band edges of a bulk crystal in our DFT code (2 atoms): 9 s on 16 vCPUs (AMD EPYC).", "r²SCAN+rVV10 relaxation of a slab in our DFT code, 5 runs (70 to 198 atoms): 128 to 2,004 s each on 16 vCPUs (AMD EPYC).", "r²SCAN+rVV10 single point of a slab in our DFT code, 2 runs (198 atoms): 577 to 747 s each on 60 vCPUs (AMD EPYC, Intel Xeon).", "r²SCAN+rVV10 single point of a slab in our DFT code, 3 runs (70 to 128 atoms): 103 to 147 s each on 16 vCPUs (AMD EPYC)."]}